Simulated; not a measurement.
{"formula": "SrPtPoO6", "space_group": "P312", "property": "effective masses", "method": {"name": "r²SCAN without spin–orbit coupling or phonons, as the bare bands' conductivity masses, averaged over each edge's carriers at 300 K", "program": "The DFT code and BoltzTraP2 26.3.1"}, "notes": ["A carrier's mass is the harmonic mean over directions.", "The distance to the next band is the least at one k-point, among the states within 0.1 eV of the edge.", "Spin–orbit coupling on its heavy atoms can change the masses markedly.", "The remaining notes are on the crystal's structure and ground state.", "Nearly all the compounds of Po from which the hull is built are copies of like elements' compounds, so a missing competing phase is likelier than usual.", "In our tests on compounds of Rh, Ir, Pd, Pt or Au with oxygen or a halogen, the gap in r²SCAN was typically 30 to 50% narrower than HSE06's, which may itself be too wide."], "caution": "Some of these results are doubtful; see the notes after them.", "structure": {"cell": {"a": 5.383, "c": 5.378}, "sites": [["Sr", "1a", 0, 0, 0], ["Pt", "1d", "1/3", "2/3", 0.5], ["Po", "1f", "2/3", "1/3", 0.5], ["O", "6l", 0.0128, 0.3719, 0.706]], "relaxed_in": "r²SCAN", "starting_structure": "a guess, made by putting other elements into another crystal's structure, with its cell estimated from like compounds, by learned potentials and a fit to DFT's volumes"}, "values": {"electron_mass_mₑ": 1.2, "electron_masses_by_direction_mₑ": {"in the ab plane": 1.5, "along c": 0.86}, "electron_density_of_states_mass_mₑ": 1.2, "effective_density_of_conduction_states_at_300_K_per_cm3": 3.1e+19, "conduction_bottom_at": "Γ", "distance_to_the_next_conduction_band_eV": 1.99, "hole_mass_mₑ": 2.8, "hole_masses_by_direction_mₑ": {"in the ab plane": 2.6, "along c": 3.5}, "hole_density_of_states_mass_mₑ": 6.5, "effective_density_of_valence_states_at_300_K_per_cm3": 4.1e+20, "valence_top_at": "M", "distance_to_the_next_valence_band_eV": 0.05}, "ground_state": {"method": "r²SCAN", "program": "dft", "energy_above_hull_meV_per_atom": 0, "magnetic_order": "none"}, "notes_on_the_results": {"notes": ["The gap of these bands, 1.30 eV, is well under HSE06's with spin–orbit coupling, 2.22, so their edges may be other states than the real ones, or have other shapes."], "on_the_method": {"known_error": "These bands' gap is far from HSE06's, which our tests don't cover, and a light band's mass can then be off by a factor of two or more."}}, "run_times": {"this_property": ["r²SCAN single point with band energies (9 atoms, 81 k-points, bands at 65 k-points): 24 s on 4 vCPUs (Intel Xeon).", "r²SCAN single point with band energies, 4 runs (9 atoms, 81 k-points): from 14 s (bands at 291 k-points) to 28 s (bands at 320 k-points) on 16 vCPUs (Intel Xeon), summing to 87 s.", "BoltzTraP2, band interpolation and Boltzmann transport (9 atoms, 4 bands, 506 irreducible k-points): 8 s on 4 vCPUs (AMD EPYC).", "Together these used 25 vCPU-minutes."]}}